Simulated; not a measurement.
{"material": "Fm-3m Co₂MnGe(110) on F-43m GaP(110)", "family": "metals on semiconductors and insulators", "design": {"substrate": "GaP", "film": "Co2MnGe", "fit": 1}, "method": "One abrupt interface between two stoichiometric slabs in vacuum, at 0 K, with the film strained to the substrate. Indices are on the axes of each space group's standard setting. Each crystal was relaxed beforehand in r²SCAN+rVV10 in VASP. The learned potential PET-MAD ranked its faces and endings, and with D3 chose the arrangement, and but for magnetic metals and some other magnets set the film's thinning and inner displacements and each slab's far face, which DFT holds as they are. r²SCAN+rVV10 in our DFT code (PAW, 480 eV, dipole correction) relaxed up to 6 Å on each side of the interface, and the same atoms of each slab alone, for up to three pairs of endings. The values are those of the pair with the highest work of separation less the cost of its two cuts, which is the potential's less what the bare slabs gain in DFT. Band edges are those of the unstrained bulk crystals in HSE06, plus any spin–orbit shift from r²SCAN in VASP, lined up by the atoms' potentials in each slab's middle, and followed to the interface along any field there.", "check_against_measurements": {"summary": "The barriers were compared with published measurements on 249 pairs, whatever face was measured and with a pair's two barriers related by its measured gap, and were 0.45 eV off for electrons and 0.53 for holes (root mean square), with the largest misses on wide gaps. Their differences between two substrates under one metal beat predicting none, though for electrons only narrowly without the gaps of over 5 eV, but those between two metals on one substrate didn't: they were 0.44 eV off against 0.38, though 70% of those measured at 0.2 eV or more had the right sign. The works were compared with those of 62 pairs, mostly from liquid drops on ceramics or glass and then raised by 28% (the median by which the solid metals' calculated surface energies exceed their liquids' measured surface tensions), and were 0.76 J/m² too high on average, most of all on nitrides, SiC and diamond, and their differences were worse than predicting none (1.04 against 0.54 J/m²). The dipole is unchecked. Where two metals' barriers were calculated to differ by 0.65 eV or more, the measured difference was typically a third of that, so a ranking of metals is the calculation's, and may not hold in real contacts. The 25 electron barriers that were calculated at 0.6 eV or less, with 1.5 eV or more for holes, were 0.5 eV too low on average. About a fifth of the library was added after this comparison: most of its magnets, ordered alloys and semimetals, every crystal of over 24 atoms, and those with Pr, Nd or a noble gas. Eleven electron barriers with those metals, seven of them Cr's, were then 0.77 eV off, or 0.43 without Cr on BN, which was 2.2 eV too low. Three more were stopped unfinished.", "properties": {"electron barrier": {"bar": "missed, with an error in a change of substrate of 0.63 eV, against a bar of 0.40 and 1.31 for predicting no change", "least_change_taken_as_resolved": "0.65 eV"}, "hole barrier": {"bar": "missed, with an error in a change of substrate of 0.80 eV, against a bar of 0.40 and 1.71 for predicting no change", "least_change_taken_as_resolved": "0.8 eV"}}, "failed": {"a barrier's change between two metals on one substrate": "an error of 0.44 eV, against a bar of 0.40 and 0.38 for predicting no change", "work of separation": "an error in a change of 1.04 J/m², against a bar of 0.45 and 0.54 for predicting no change"}}, "known_limit": "Against measurements of liquid metals on crystals with a gap, this method's works of separation did worse than predicting no change. They are those of ideal, clean faces, and can be many times the measured ones, above all on diamond, SiC and nitrides. Our DFT code often warns that a k-mesh, which is shifted off Γ, lacks the crystal's symmetry. For 107 bulk crystals with that warning, the HSE06 gaps were within 0.1 eV of VASP's. Its effect on the slabs is untested.", "warnings": ["r²SCAN often makes a magnetic metal's moments too large, as it may Co₂MnGe's.", "Nothing tests how far the two crystals would react in time, or whether this interface could be grown. Other faces, endings or oxygen contents can give very different values."], "substrate": {"formula": "GaP", "space_group": "F-43m", "lattice_lengths_A": [5.434, 5.434, 5.434], "face": "(110)", "cells_in_the_ending": 1, "outer_planes_before_relaxing": "GaP, GaP at 1.9 Å", "on_the_relaxed_bare_face": "each element's outermost atom lies at a depth of 0.0 Å for P and 0.6 Å for Ga", "hse06_gap_eV": 2.21, "r2scan_rvv10_gap_without_spin_orbit_coupling_eV": 1.79, "spin_orbit_coupling_included": true, "bare_ionisation_energy_eV": 5.75, "bare_electron_affinity_eV": 3.53}, "film": {"formula": "Co2MnGe", "space_group": "Fm-3m", "lattice_lengths_A": [5.669, 5.669, 5.669], "face": "(110)", "cells_in_the_ending": 1, "outer_planes_before_relaxing": "Co₂MnGe, Co₂MnGe at 2.0 Å", "on_the_relaxed_bare_face": "each element's outermost atom lies at a depth of 0.0 Å for Mn, 0.0 Å for Ge and 0.1 Å for Co", "note": "The lattice lengths are the unstrained crystal's, and the bare levels the strained film's.", "bare_work_function_eV": 4.68}, "fit": "1 cell of Co₂MnGe(110) on 1 of GaP(110), with [1-10] along [1-10], in 20.9 Å² and 44 atoms; the film is strained by −4.1% and −4.1% in the plane and +4.6% along its normal", "values": {"electron_barrier_eV": 0.76, "hole_barrier_eV": 1.45, "work_of_separation_J_per_m2": 2.38, "shortest_distance_across_A": 2.18, "interface_dipole_eV": 0.39}, "standard_errors": {}, "definitions": {"electron_barrier_eV": "The substrate's conduction edge less the Fermi level.", "hole_barrier_eV": "The Fermi level less the substrate's valence edge.", "work_of_separation_J_per_m2": "The energy to part the interface into two relaxed slabs, with the film still strained.", "shortest_distance_across_A": "The shortest distance between an atom of the substrate and one of the film.", "interface_dipole_eV": "How far joining raises the film's levels against the substrate's, from where a common vacuum level puts them."}, "search": ["the learned potential PET-MAD, with D3's dispersion, relaxed 32 placings, and has a work of separation of 2.12 J/m² for this one", "GaP ends, before relaxing and in one cell of its face, in GaP, GaP at 1.9 Å", "Co₂MnGe ends, before relaxing and in one cell of its face, in Co₂MnGe, Co₂MnGe at 2.0 Å", "the potential has no spin, and was given Ni in place of Co and Cr in place of Mn", "in the search, magnetic Co₂MnGe kept its bulk's structure throughout"], "other_endings": [], "bonding": "shortest distance across 2.18 Å (Co–P, the film's atom first); contacts within 1.17 times their covalent radii and 0.7 Å of both atoms' shortest: Co–P 9.6 per nm² at 2.18–2.28 Å, Mn–Ga 4.8 per nm² at 2.51 Å, Ge–Ga 4.8 per nm² at 2.58 Å, Mn–P 9.6 per nm² at 2.60–2.61 Å, Co–Ga 9.6 per nm² at 2.73–2.75 Å", "magnetism": ["bulk Co₂MnGe is ferromagnetic, with 1.0 µB on Co and 3.2 µB on Mn and 5.0 µB for each formula unit, which came lowest from 10 collinear starts in VASP's r²SCAN before it was relaxed, by 159 meV for each magnetic atom; longer and non-collinear orders weren't tried, and the real crystal's may differ", "in our DFT code's spheres, which differ from VASP's, its magnetic atoms nearest the interface have 0.8 to 1.2 µB on Co and 3.2 µB on Mn, against 1.2 µB on Co and 3.4 µB on Mn at the bare face; inside the slab they have 1.1 µB on Co and 3.1 µB on Mn", "with spins started as in the bulk, the joined cell has 31.8 µB, and its parts 31.7"], "moments_of_the_structures_atoms_bohr_magnetons": [-0.0, -0.0, 0.0, -0.0, -0.0, 0.0, 0.0, -0.0, -0.0, 0.0, 0.0, -0.0, -0.0, 0.0, 0.0, -0.0, 0.0, 0.01, -0.0, 0.02, 1.31, 1.3, 3.33, -0.07, 1.09, 1.09, 3.05, -0.04, 1.08, 1.07, 3.06, -0.04, 1.08, 1.08, 3.05, -0.03, 1.15, 1.18, 3.07, -0.04, 1.24, 0.85, 3.25, -0.03], "structure": {"cell_A": [[3.843, 0.0, 0.0], [0.0, 5.434, 0.0], [0.0, 0.0, 43.2]], "symbols": "Ga P Ga P Ga P Ga P Ga P Ga P Ga P Ga P Ga P Ga P Co Co Mn Ge Co Co Mn Ge Co Co Mn Ge Co Co Mn Ge Co Co Mn Ge Co Co Mn Ge", "substrate_atoms": 20, "positions_from_the_learned_potential_A": [[1.92, 2.34, 7.24], [3.84, 1.2, 6.64], [3.84, 0.0, 8.69], [1.92, 4.08, 8.78], [1.92, 2.7, 10.7], [3.84, 1.34, 10.67], [0.0, 0.0, 12.6], [1.92, 4.08, 12.6], [1.92, 2.72, 14.52], [0.0, 1.36, 14.52], [0.0, 0.0, 16.45], [1.92, 4.08, 16.45], [1.92, 2.72, 18.37], [0.0, 1.36, 18.37], [0.0, 5.42, 20.24], [1.92, 4.07, 20.31], [1.92, 2.73, 22.23], [3.83, 1.38, 22.15], [0.06, 0.02, 23.96], [1.89, 3.99, 24.23], [3.4, 2.87, 36.56], [3.4, 0.15, 36.56], [1.48, 1.51, 36.56], [1.48, 4.23, 36.56], [1.48, 0.15, 34.46], [1.48, 2.87, 34.46], [3.4, 4.23, 34.46], [3.4, 1.51, 34.46], [3.4, 2.87, 32.37], [3.4, 0.15, 32.37], [1.48, 1.51, 32.37], [1.48, 4.23, 32.37], [1.48, 0.15, 30.27], [1.48, 2.87, 30.27], [3.4, 4.23, 30.27], [3.4, 1.51, 30.27], [3.4, 2.87, 28.18], [3.4, 0.15, 28.18], [1.48, 1.51, 28.18], [1.48, 4.23, 28.18], [1.48, 0.15, 26.08], [1.48, 2.87, 26.08], [3.4, 4.23, 26.08], [3.4, 1.51, 26.08]], "relaxed_positions_A": [[1.92, 2.34, 7.24], [3.84, 1.2, 6.64], [3.84, 0.0, 8.69], [1.92, 4.08, 8.78], [1.92, 2.7, 10.7], [3.84, 1.34, 10.67], [0.0, 0.0, 12.6], [1.92, 4.08, 12.6], [1.92, 2.72, 14.52], [0.0, 1.36, 14.52], [0.0, 0.0, 16.45], [1.92, 4.08, 16.45], [1.92, 2.72, 18.37], [0.0, 1.36, 18.37], [-0.0, 5.42, 20.27], [1.92, 4.06, 20.3], [1.92, 2.72, 22.24], [3.84, 1.35, 22.19], [-0.02, -0.03, 24.02], [1.9, 3.82, 24.32], [3.8, 2.63, 36.5], [3.8, -0.09, 36.5], [1.88, 1.27, 36.5], [1.88, 3.99, 36.5], [1.88, -0.09, 34.4], [1.88, 2.63, 34.4], [3.8, 3.99, 34.4], [3.8, 1.27, 34.4], [3.8, 2.63, 32.31], [3.8, -0.09, 32.31], [1.88, 1.27, 32.31], [1.88, 3.99, 32.31], [1.88, -0.08, 30.24], [1.88, 2.62, 30.24], [3.8, 3.99, 30.26], [3.8, 1.27, 30.25], [3.81, 2.66, 28.21], [3.81, -0.1, 28.16], [1.89, 1.26, 28.18], [1.89, 4.0, 28.18], [1.89, -0.04, 25.97], [1.89, 2.63, 26.15], [3.81, 3.96, 26.07], [3.81, 1.34, 26.21]], "largest_force_eV_per_A": 0.059}, "run_times": ["structure search with the learned potential PET-MAD and D3 (44 atoms): 133 s on 16 vCPUs (AMD EPYC).", "r²SCAN+rVV10 potentials and edges of a bulk crystal in our DFT code (2 atoms): 3 s on 16 vCPUs (AMD EPYC).", "HSE06 band edges of a bulk crystal in our DFT code (2 atoms): 8 s on 16 vCPUs (Intel Xeon).", "r²SCAN+rVV10 relaxation of a slab in our DFT code, 3 runs (20 to 44 atoms): 31 to 1,963 s each on 16 vCPUs (Intel Xeon).", "r²SCAN+rVV10 single point of a slab in our DFT code, 3 runs (20 to 44 atoms): 22 to 358 s each on 16 vCPUs (Intel Xeon)."]}